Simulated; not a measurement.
{"formula": "V2Te9", "space_group": "C2/c", "property": "effective masses", "method": {"name": "r²SCAN+rVV10 without spin–orbit coupling or phonons, as the bare bands' conductivity masses, averaged over each edge's carriers at 300 K", "program": "The DFT code and BoltzTraP2 26.3.1", "known_error": "We have no test on magnets or on bands as narrow as its holes', whose masses depend strongly on the functional, and whose real carriers often hop as small polarons."}, "notes": ["A carrier's mass is the harmonic mean over directions.", "The distance to the next band is the least at one k-point, among the states within 0.1 eV of the edge.", "Spin–orbit coupling on its heavy atoms can change the masses markedly.", "The moments are held in their order, which a real crystal may have lost at 300 K. Another order, even of nearly the same energy, can halve or double a heavy mass.", "The remaining notes are on the crystal's structure and ground state.", "Without a U, the gap in r²SCAN+rVV10 of a compound with moments on an open d shell can be several times too narrow.", "r²SCAN+rVV10 can choose the wrong magnetic order, or give one to a crystal that really has none."], "caution": "Some of these results are doubtful; see the notes after them.", "values": {"electron_mass_mₑ": 0.69, "electron_masses_by_direction_mₑ": {"at 17° from c": 0.31, "along b": 1.3, "at 17° from the normal to the bc plane": 2.7}, "electron_density_of_states_mass_mₑ": 1.4, "effective_density_of_conduction_states_at_300_K_per_cm3": 4.3e+19, "distance_to_the_next_conduction_band_of_its_spin_eV": 0.0, "hole_mass_mₑ": 6.1, "hole_masses_by_direction_mₑ": {"along [101]": 3.6, "at 15° from [10−1]": 6.0, "along b": 21}, "hole_density_of_states_mass_mₑ": 7.4, "effective_density_of_valence_states_at_300_K_per_cm3": 5e+20, "distance_to_the_next_valence_band_of_its_spin_eV": 0.0}, "structure": {"cell": {"a": 11.591, "b": 13.479, "c": 8.926, "beta": 93.46}, "sites": [["V", "8f", 0.1244, 0.2348, 0.4126], ["Te", "4e", 0, 0.086, 0.25], ["Te", "8f", 0.0648, 0.1515, 0.9484], ["Te", "8f", 0.1009, 0.3202, 0.1185], ["Te", "8f", 0.1637, 0.3362, 0.684], ["Te", "8f", 0.2469, 0.4163, 0.4386]], "relaxed_in": "r²SCAN+rVV10", "starting_structure": "a guess, made by putting other elements into another crystal's structure, and relaxing or resizing it with learned potentials"}, "ground_state": {"method": "r²SCAN+rVV10", "program": "dft", "energy_above_hull_meV_per_atom": 89, "magnetic_order": "antiferromagnetic"}, "notes_on_the_results": {"notes": ["The gap of these bands, 0.45 eV, is well under HSE06's, 0.81, but HSE06 can overstate the gaps of such compounds, so either may be the nearer.", "The real crystal may be a metal, without these band edges.", "The magnetic cell is twice as large as the crystal's primitive cell. That folds the bands, so the next band can be the same one, brought from another wavevector."]}, "run_times": {"this_property": ["r²SCAN+rVV10 single point with band energies, 10 runs (44 atoms, 36 k-points, spin-polarised): from 81 s (bands at 2 k-points) to 8.5 min (bands at 248 k-points) on 16 vCPUs (AMD EPYC), summing to 57 min.", "BoltzTraP2, band interpolation and Boltzmann transport (44 atoms, 28 bands, 631 irreducible k-points): 13 s on 4 vCPUs (AMD EPYC).", "Together these used 15 vCPU-hours."]}}